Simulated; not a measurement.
{"material": "Im-3m K(110) on Ia-3 Dy₂O₃(110)", "family": "metals on semiconductors and insulators", "design": {"substrate": "Dy2O3", "film": "K", "fit": 1}, "method": "One abrupt interface between two stoichiometric slabs in vacuum, at 0 K, with the film strained to the substrate. Indices are on the axes of each space group's standard setting. Each crystal was relaxed beforehand in r²SCAN+rVV10 in VASP. The learned potential PET-MAD ranked its faces and endings, and with D3 chose the arrangement, and but for magnetic metals and some other magnets set the film's thinning and inner displacements and each slab's far face, which DFT holds as they are. r²SCAN+rVV10 in our DFT code (PAW, 480 eV, dipole correction) relaxed up to 6 Å on each side of the interface, and the same atoms of each slab alone, for up to three pairs of endings. The values are those of the pair with the highest work of separation less the cost of its two cuts, which is the potential's less what the bare slabs gain in DFT. Band edges are those of the unstrained bulk crystals in HSE06, plus any spin–orbit shift from r²SCAN in VASP, lined up by the atoms' potentials in each slab's middle, and followed to the interface along any field there.", "check_against_measurements": {"summary": "The barriers were compared with published measurements on 249 pairs, whatever face was measured and with a pair's two barriers related by its measured gap, and were 0.45 eV off for electrons and 0.53 for holes (root mean square), with the largest misses on wide gaps. Their differences between two substrates under one metal beat predicting none, though for electrons only narrowly without the gaps of over 5 eV, but those between two metals on one substrate didn't: they were 0.44 eV off against 0.38, though 70% of those measured at 0.2 eV or more had the right sign. The works were compared with those of 62 pairs, mostly from liquid drops on ceramics or glass and then raised by 28% (the median by which the solid metals' calculated surface energies exceed their liquids' measured surface tensions), and were 0.76 J/m² too high on average, most of all on nitrides, SiC and diamond, and their differences were worse than predicting none (1.04 against 0.54 J/m²). The dipole is unchecked. Where two metals' barriers were calculated to differ by 0.65 eV or more, the measured difference was typically a third of that, so a ranking of metals is the calculation's, and may not hold in real contacts. The 25 electron barriers that were calculated at 0.6 eV or less, with 1.5 eV or more for holes, were 0.5 eV too low on average. About a fifth of the library was added after this comparison: most of its magnets, ordered alloys and semimetals, every crystal of over 24 atoms, and those with Pr, Nd or a noble gas. Eleven electron barriers with those metals, seven of them Cr's, were then 0.77 eV off, or 0.43 without Cr on BN, which was 2.2 eV too low. Three more were stopped unfinished.", "properties": {"electron barrier": {"bar": "missed, with an error in a change of substrate of 0.63 eV, against a bar of 0.40 and 1.31 for predicting no change", "least_change_taken_as_resolved": "0.65 eV"}, "hole barrier": {"bar": "missed, with an error in a change of substrate of 0.80 eV, against a bar of 0.40 and 1.71 for predicting no change", "least_change_taken_as_resolved": "0.8 eV"}}, "failed": {"a barrier's change between two metals on one substrate": "an error of 0.44 eV, against a bar of 0.40 and 0.38 for predicting no change", "work of separation": "an error in a change of 1.04 J/m², against a bar of 0.45 and 0.54 for predicting no change"}}, "known_limit": "Against measurements of liquid metals on crystals with a gap, this method's works of separation did worse than predicting no change. They are those of ideal, clean faces, and can be many times the measured ones, above all on diamond, SiC and nitrides. Where our DFT code holds a lanthanide's 4f shell in the core, it uses pslibrary's PAW files with an added f projector. That projector was set by agreement with VASP, so a repeat in VASP isn't wholly independent.", "warnings": ["The 4f electrons of Dy are held in the core, as for a trivalent atom, by pslibrary's PAW files with an added f projector that was set by agreement with VASP.", "Only those faces of Dy₂O₃ that have small cells were tried, so it may have one of lower energy.", "Nothing tests how far the two crystals would react in time, or whether this interface could be grown. Other faces, endings or oxygen contents can give very different values."], "caution": "Some of these results are doubtful; see the notes after them.", "substrate": {"formula": "Dy2O3", "space_group": "Ia-3", "lattice_lengths_A": [10.57, 10.57, 10.57], "face": "(110)", "cells_in_the_ending": 1, "outer_planes_before_relaxing": "Dy₃O₃, DyO₃ at 0.4 Å, DyO₃ at 1.9 Å, Dy₃O₂ at 2.2 Å", "on_the_relaxed_bare_face": "each element's outermost atom lies at a depth of 0.0 Å for O and 0.0 Å for Dy", "hse06_gap_eV": 5.49, "r2scan_rvv10_gap_without_spin_orbit_coupling_eV": 4.43, "spin_orbit_coupling_included": true, "bare_ionisation_energy_eV": 5.86, "bare_electron_affinity_eV": 0.37}, "film": {"formula": "K", "space_group": "Im-3m", "lattice_lengths_A": [5.304, 5.304, 5.304], "face": "(110)", "cells_in_the_ending": 1, "outer_planes_before_relaxing": "K, K at 3.8 Å", "note": "The lattice lengths are the unstrained crystal's, and the bare levels the strained film's.", "bare_work_function_eV": 2.44}, "fit": "4 cells of K(110) on 1 of Dy₂O₃(110), with [1-11] along [1-1-1], in 79.0 Å² and 116 atoms; the film is strained by −0.4% and −0.4% in the plane and +0.2% along its normal", "values": {"electron_barrier_eV": 1.2, "hole_barrier_eV": 4.29, "work_of_separation_J_per_m2": 0.61, "shortest_distance_across_A": 2.57, "interface_dipole_eV": 0.87}, "standard_errors": {"electron_barrier_eV": 0.09, "hole_barrier_eV": 0.09, "interface_dipole_eV": 0.01}, "definitions": {"electron_barrier_eV": "The substrate's conduction edge less the Fermi level.", "hole_barrier_eV": "The Fermi level less the substrate's valence edge.", "work_of_separation_J_per_m2": "The energy to part the interface into two relaxed slabs, with the film still strained.", "shortest_distance_across_A": "The shortest distance between an atom of the substrate and one of the film.", "interface_dipole_eV": "How far joining raises the film's levels against the substrate's, from where a common vacuum level puts them.", "standard_errors": "Rough allowances for tied endings, a field in a slab, charge in r²SCAN's bands or a semimetal's gap on the k-mesh. They aren't statistical, and leave out the method's own error."}, "search": ["the learned potential PET-MAD, with D3's dispersion, relaxed 32 placings of 2 pairs of endings, and has a work of separation of 0.55 J/m² for this one", "Dy₂O₃ ends, before relaxing and in one cell of its face, in Dy₃O₃, DyO₃ at 0.4 Å, DyO₃ at 1.9 Å, Dy₃O₂ at 2.2 Å", "the potential has no spin, and was given Y in place of Dy"], "other_endings": ["in the same DFT with Dy₂O₃ ending in DyO₃, Dy₃O₂ at 0.4 Å, O at 0.6 Å, Dy₃O₃ at 2.1 Å, which ranks 0.00 J/m² behind: electron barrier 1.01 eV, hole barrier 4.48 eV, dipole +0.85 eV and work of separation 0.61 J/m², with a bare ionisation energy of 6.06 eV for Dy₂O₃ and K–O nearest across (its joined cell's furthest atom, of K, moved 2.21 Å; less sure, for a field in a slab, a rearranged joined cell and a slab that may have changed form)", "another pair of endings ties with the first, in this ranking or in the potential's alone, so its values could have come first"], "bonding": "shortest distance across 2.57 Å (K–O, the film's atom first); contacts within 1.17 times their covalent radii and 0.7 Å of both atoms' shortest: K–O 7.6 per nm² at 2.57–2.75 Å", "structure": {"cell_A": [[9.154, 0.0, 0.0], [-3.051, 8.63, 0.0], [0.0, 0.0, 44.8]], "symbols": "O Dy O O Dy Dy O O Dy O Dy O O O Dy Dy O O O Dy O Dy O O Dy Dy O O Dy O Dy O O O Dy Dy O O O Dy O Dy O O Dy Dy O O Dy O Dy O O O Dy Dy O O O Dy O Dy O O Dy Dy O O Dy O Dy O O O Dy Dy O O O Dy O Dy O O Dy Dy O O Dy O Dy O O O Dy Dy O O O Dy K K K K K K K K K K K K K K K K", "substrate_atoms": 100, "positions_from_the_learned_potential_A": [[0.85, 4.25, 7.11], [4.31, 0.21, 7.29], [3.82, 2.33, 7.17], [6.64, 5.92, 7.33], [1.54, 2.22, 7.47], [4.6, 6.52, 7.5], [2.44, 6.97, 7.37], [-0.66, 1.95, 7.68], [-1.24, 4.16, 7.65], [2.26, 0.02, 7.72], [1.72, 5.34, 8.82], [5.24, 7.82, 9.06], [5.24, 0.81, 9.12], [4.03, 5.22, 9.1], [4.4, 2.99, 9.21], [-1.71, 7.25, 9.13], [6.59, 3.38, 9.35], [2.08, 3.1, 9.39], [-0.47, 5.39, 9.35], [7.47, 1.25, 9.46], [-0.73, 8.53, 10.77], [4.37, 6.62, 10.89], [2.05, 6.43, 10.84], [-0.46, 2.31, 11.03], [-1.51, 4.32, 11.11], [1.52, 8.63, 11.12], [6.58, 6.33, 11.17], [4.05, 2.21, 11.34], [1.73, 2.02, 11.34], [6.84, 0.07, 11.43], [-1.33, 7.41, 12.73], [6.58, 3.23, 12.81], [4.05, 5.57, 12.82], [-0.47, 5.25, 12.9], [1.72, 5.67, 12.97], [7.82, 1.36, 12.97], [2.05, 3.46, 13.05], [0.85, 7.83, 13.13], [0.85, 0.8, 13.14], [4.38, 3.38, 13.22], [3.9, 8.62, 14.52], [7.43, 4.45, 14.6], [-2.32, 6.71, 14.61], [3.78, 1.84, 14.75], [4.58, 6.47, 14.84], [1.53, 2.16, 14.84], [-0.73, 2.48, 14.93], [2.32, 6.24, 15.07], [1.72, 8.49, 15.08], [5.25, 4.32, 15.16], [7.82, 0.94, 16.47], [2.2, 3.51, 16.55], [-0.85, 5.11, 16.56], [1.0, 0.86, 16.64], [-1.72, 7.27, 16.71], [4.38, 2.96, 16.71], [0.47, 7.7, 16.79], [5.11, 7.37, 16.87], [5.63, 1.09, 16.88], [1.33, 5.53, 16.95], [5.38, 4.23, 18.26], [1.33, 2.3, 18.34], [8.16, 2.11, 18.35], [2.58, 6.61, 18.49], [4.58, 0.0, 18.58], [-1.53, 4.32, 18.58], [3.53, 2.02, 18.67], [-2.05, 6.52, 18.81], [4.77, 6.33, 18.82], [0.73, 4.4, 18.9], [4.77, 3.1, 20.18], [0.47, 7.54, 20.32], [1.0, 1.24, 20.32], [5.63, 0.93, 20.4], [7.82, 1.35, 20.42], [1.73, 5.66, 20.42], [5.11, 7.76, 20.56], [6.97, 3.53, 20.65], [3.9, 5.11, 20.65], [-1.73, 7.68, 20.64], [0.85, 4.29, 22.04], [4.4, 0.11, 22.08], [3.77, 2.37, 22.07], [6.83, 6.17, 22.28], [1.51, 2.13, 22.34], [4.54, 6.46, 22.39], [2.32, 6.77, 22.43], [8.41, 1.91, 22.56], [-1.35, 4.16, 22.61], [2.21, 0.01, 22.68], [1.72, 5.14, 23.86], [5.29, 7.84, 24.08], [5.19, 0.78, 24.12], [3.97, 5.11, 24.07], [4.36, 2.97, 24.08], [-1.74, 7.3, 24.04], [6.59, 3.28, 24.23], [2.1, 2.99, 24.36], [-0.37, 5.65, 24.42], [7.3, 1.14, 24.26], [-1.63, 5.74, 37.69], [6.0, 3.59, 33.94], [-1.71, 6.04, 30.26], [-1.49, 4.29, 26.43], [2.95, 5.74, 37.69], [1.42, 3.59, 33.94], [2.69, 5.66, 30.1], [1.43, 2.07, 26.67], [-0.11, 1.43, 37.69], [4.47, 7.9, 33.94], [-0.41, 1.39, 30.24], [4.64, 6.51, 26.28], [4.47, 1.43, 37.69], [-0.11, 7.9, 33.94], [4.51, 1.68, 30.09], [1.21, 8.14, 26.34]], "relaxed_positions_A": [[0.85, 4.25, 7.11], [4.31, 0.21, 7.29], [3.82, 2.33, 7.17], [6.64, 5.92, 7.33], [1.54, 2.22, 7.47], [4.6, 6.52, 7.5], [2.44, 6.97, 7.37], [-0.66, 1.95, 7.68], [-1.24, 4.16, 7.65], [2.26, 0.02, 7.72], [1.72, 5.34, 8.82], [5.24, 7.82, 9.06], [5.24, 0.81, 9.12], [4.03, 5.22, 9.1], [4.4, 2.99, 9.21], [-1.71, 7.25, 9.13], [6.59, 3.38, 9.35], [2.08, 3.1, 9.39], [-0.47, 5.39, 9.35], [7.47, 1.25, 9.46], [-0.73, 8.53, 10.77], [4.37, 6.62, 10.89], [2.05, 6.43, 10.84], [-0.46, 2.31, 11.03], [-1.51, 4.32, 11.11], [1.52, 8.63, 11.12], [6.58, 6.33, 11.17], [4.05, 2.21, 11.34], [1.73, 2.02, 11.34], [6.84, 0.07, 11.43], [-1.33, 7.41, 12.73], [6.58, 3.23, 12.81], [4.05, 5.57, 12.82], [-0.47, 5.25, 12.9], [1.72, 5.67, 12.97], [7.82, 1.36, 12.97], [2.05, 3.46, 13.05], [0.85, 7.83, 13.13], [0.85, 0.8, 13.14], [4.38, 3.38, 13.22], [3.9, 8.62, 14.52], [7.43, 4.45, 14.6], [-2.32, 6.71, 14.61], [3.78, 1.84, 14.75], [4.58, 6.47, 14.84], [1.53, 2.16, 14.84], [-0.73, 2.48, 14.93], [2.32, 6.24, 15.07], [1.72, 8.49, 15.08], [5.25, 4.32, 15.16], [7.82, 0.94, 16.47], [2.2, 3.51, 16.55], [-0.85, 5.11, 16.56], [1.0, 0.86, 16.64], [-1.72, 7.27, 16.71], [4.38, 2.96, 16.71], [0.47, 7.7, 16.79], [5.11, 7.37, 16.87], [5.63, 1.09, 16.88], [1.33, 5.53, 16.95], [5.38, 4.23, 18.26], [1.33, 2.3, 18.34], [8.16, 2.11, 18.35], [2.58, 6.61, 18.49], [4.58, 0.0, 18.58], [-1.53, 4.32, 18.58], [3.53, 2.02, 18.67], [-2.05, 6.52, 18.81], [4.77, 6.33, 18.82], [0.73, 4.4, 18.9], [4.78, 3.1, 20.21], [0.47, 7.55, 20.28], [1.0, 1.25, 20.29], [5.63, 0.93, 20.37], [7.83, 1.36, 20.44], [1.73, 5.67, 20.44], [5.11, 7.78, 20.51], [6.97, 3.53, 20.62], [3.9, 5.12, 20.6], [-1.74, 7.69, 20.65], [0.88, 4.29, 22.02], [4.4, 0.12, 22.09], [3.78, 2.36, 22.06], [6.82, 6.18, 22.24], [1.53, 2.14, 22.35], [4.54, 6.46, 22.37], [2.3, 6.77, 22.39], [8.43, 1.92, 22.55], [-1.34, 4.19, 22.61], [2.21, -0.01, 22.65], [1.72, 5.15, 23.87], [5.27, 7.83, 24.01], [5.22, 0.78, 24.07], [3.98, 5.09, 23.99], [4.37, 2.96, 24.1], [-1.74, 7.3, 24.04], [6.58, 3.29, 24.17], [2.09, 3.01, 24.31], [-0.43, 5.58, 24.29], [7.32, 1.15, 24.26], [-1.71, 5.83, 37.51], [5.91, 3.67, 33.76], [-1.7, 6.06, 30.14], [-1.51, 4.3, 26.38], [2.86, 5.83, 37.51], [1.34, 3.67, 33.76], [2.69, 5.76, 30.08], [1.57, 2.34, 26.74], [-0.19, 1.51, 37.51], [4.39, 7.98, 33.76], [-0.47, 1.36, 30.04], [4.58, 6.42, 26.23], [4.39, 1.51, 37.51], [-0.19, 7.98, 33.76], [4.45, 1.76, 30.1], [1.29, 8.31, 26.43]], "largest_force_eV_per_A": 0.067}, "notes_on_the_results": {"warnings": ["The joined cell has rearranged, moving an atom of K in K by 1.8 Å, and another search could end elsewhere."]}, "run_times": ["structure search with the learned potential PET-MAD and D3 (116 atoms): 213 s on 16 vCPUs (Intel Xeon).", "r²SCAN+rVV10 potentials and edges of a bulk crystal in our DFT code (40 atoms): 9 s on 16 vCPUs (AMD EPYC).", "HSE06 band edges of a bulk crystal in our DFT code (40 atoms): 116 s on 60 vCPUs (AMD EPYC).", "r²SCAN+rVV10 relaxation of a slab in our DFT code, 3 runs (16 to 116 atoms): 19 to 3,059 s each on 16 vCPUs (AMD EPYC).", "r²SCAN+rVV10 single point of a slab in our DFT code, 3 runs (16 to 116 atoms): 23 to 6,849 s each on 16 vCPUs (AMD EPYC, Intel Xeon).", "r²SCAN+rVV10 relaxation of a slab in our DFT code, 2 runs (100 atoms): 68 to 69 s each on 16 vCPUs (AMD EPYC).", "r²SCAN+rVV10 single point of a slab in our DFT code, 2 runs (100 atoms): 78 to 183 s each on 16 vCPUs (AMD EPYC)."]}